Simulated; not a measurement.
{"series": "Ions by the loss of OH from Si(OH)ₙ(OMe), in the gas", "what_changes": "the number of OH ligands, n", "about": "These values are gathered from the members' own records, and the series may have further members that aren't given here. A pair of members is compared in the methods that have both. The methods disagree on it if two put it in opposite orders, each by more than any stated margin, and it's otherwise too close to tell if one is within that margin. Signs are counted likewise. A percentage is null where the mean size is within the margin. Agreement between methods doesn't show that they're right.", "quantities": [{"quantity": "the threshold at 0 K of dissociative attachment, with the electron on what is lost, in eV", "methods_and_checks": ["A threshold is the least energy that an electron has to bring for the parts at rest, with no barrier or resonance calculated, and a negative one means that the step gives out energy. Single points in PySCF, in a triple-zeta basis with diffuse functions (quadruple zeta for CCSD(T)), on ωB97X-D3(BJ) structures, with a shared spin–orbit shift and, unless the value is vertical, zero-point energy. A member may never have been made. Each ion has the lowest form that any start reached. Other isomers weren't searched for, and may lie lower. Thresholds of attachment aren't checked against measurements."], "members": [{"member": "e⁻ + Si(OH)2(OMe) → Si(OH)(OMe) + OH⁻", "ωB97M-V": 1.5, "PBE0-D3(BJ)": 1.84, "r²SCAN-D4": 1.96, "B2GP-PLYP-D3(BJ)": 1.66, "CCSD(T)": 1.59}, {"member": "e⁻ + Si(OH)3(OMe) → Si(OH)2(OMe) + OH⁻", "ωB97M-V": 4.21, "PBE0-D3(BJ)": 4.05, "r²SCAN-D4": 3.99, "B2GP-PLYP-D3(BJ)": 4.08, "CCSD(T)": 4.15}], "agreement": {"margin": 0.05, "all methods": {"on_each_member's_sign": {"agree": 2, "disagree": 0}, "on_each_pair's_order": {"agree": 1, "disagree": 0}}, "PBE0-D3(BJ) against ωB97M-V": {"on_each_member's_sign": {"agree": 2, "disagree": 0}, "on_each_pair's_order": {"agree": 1, "disagree": 0}, "mean_difference": 0.09, "mean_absolute_difference_as_percent_of_the_mean_size": 8.8, "mean_absolute_difference_in_changes_between_members_as_percent_of_their_mean_size": 18.5}, "r²SCAN-D4 against ωB97M-V": {"on_each_member's_sign": {"agree": 2, "disagree": 0}, "on_each_pair's_order": {"agree": 1, "disagree": 0}, "mean_difference": 0.12, "mean_absolute_difference_as_percent_of_the_mean_size": 11.9, "mean_absolute_difference_in_changes_between_members_as_percent_of_their_mean_size": 25.1}, "B2GP-PLYP-D3(BJ) against ωB97M-V": {"on_each_member's_sign": {"agree": 2, "disagree": 0}, "on_each_pair's_order": {"agree": 1, "disagree": 0}, "mean_difference": 0.015, "mean_absolute_difference_as_percent_of_the_mean_size": 5.1, "mean_absolute_difference_in_changes_between_members_as_percent_of_their_mean_size": 10.7}, "CCSD(T) against ωB97M-V": {"on_each_member's_sign": {"agree": 2, "disagree": 0}, "on_each_pair's_order": {"agree": 1, "disagree": 0}, "mean_difference": 0.015, "mean_absolute_difference_as_percent_of_the_mean_size": 2.6, "mean_absolute_difference_in_changes_between_members_as_percent_of_their_mean_size": 5.5}}}]}